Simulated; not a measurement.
{"material": "P6/mmm LaGa₂(0001) on P6₃/mmc MoTe₂(0001)", "family": "metals on semiconductors and insulators", "design": {"substrate": "MoTe2", "film": "LaGa2", "fit": 1}, "method": "One abrupt interface between two stoichiometric slabs in vacuum, at 0 K, with the film strained to the substrate. Indices are on the axes of each space group's standard setting. Each crystal was relaxed beforehand in r²SCAN+rVV10 in VASP. The learned potential PET-MAD ranked its faces and endings, and with D3 chose the arrangement, and but for magnetic metals and some other magnets set the film's thinning and inner displacements and each slab's far face, which DFT holds as they are. r²SCAN+rVV10 in our DFT code (PAW, 480 eV, dipole correction) relaxed up to 6 Å on each side of the interface, and the same atoms of each slab alone, for up to three pairs of endings. The values are those of the pair with the highest work of separation less the cost of its two cuts, which is the potential's less what the bare slabs gain in DFT. Band edges are those of the unstrained bulk crystals in HSE06, plus any spin–orbit shift from r²SCAN in VASP, lined up by the atoms' potentials in each slab's middle, and followed to the interface along any field there.", "check_against_measurements": {"summary": "The barriers were compared with published measurements on 249 pairs, whatever face was measured and with a pair's two barriers related by its measured gap, and were 0.45 eV off for electrons and 0.53 for holes (root mean square), with the largest misses on wide gaps. Their differences between two substrates under one metal beat predicting none, though for electrons only narrowly without the gaps of over 5 eV, but those between two metals on one substrate didn't: they were 0.44 eV off against 0.38, though 70% of those measured at 0.2 eV or more had the right sign. The works were compared with those of 62 pairs, mostly from liquid drops on ceramics or glass and then raised by 28% (the median by which the solid metals' calculated surface energies exceed their liquids' measured surface tensions), and were 0.76 J/m² too high on average, most of all on nitrides, SiC and diamond, and their differences were worse than predicting none (1.04 against 0.54 J/m²). The dipole is unchecked. Where two metals' barriers were calculated to differ by 0.65 eV or more, the measured difference was typically a third of that, so a ranking of metals is the calculation's, and may not hold in real contacts. The 25 electron barriers that were calculated at 0.6 eV or less, with 1.5 eV or more for holes, were 0.5 eV too low on average. About a fifth of the library was added after this comparison: most of its magnets, ordered alloys and semimetals, every crystal of over 24 atoms, and those with Pr, Nd or a noble gas. Eleven electron barriers with those metals, seven of them Cr's, were then 0.77 eV off, or 0.43 without Cr on BN, which was 2.2 eV too low. Three more were stopped unfinished.", "properties": {"electron barrier": {"bar": "missed, with an error in a change of substrate of 0.63 eV, against a bar of 0.40 and 1.31 for predicting no change", "least_change_taken_as_resolved": "0.65 eV"}, "hole barrier": {"bar": "missed, with an error in a change of substrate of 0.80 eV, against a bar of 0.40 and 1.71 for predicting no change", "least_change_taken_as_resolved": "0.8 eV"}}, "failed": {"a barrier's change between two metals on one substrate": "an error of 0.44 eV, against a bar of 0.40 and 0.38 for predicting no change", "work of separation": "an error in a change of 1.04 J/m², against a bar of 0.45 and 0.54 for predicting no change"}}, "known_limit": "Against measurements of liquid metals on crystals with a gap, this method's works of separation did worse than predicting no change. They are those of ideal, clean faces, and can be many times the measured ones, above all on diamond, SiC and nitrides.", "warnings": ["Nothing tests how far the two crystals would react in time, or whether this interface could be grown. Other faces, endings or oxygen contents can give very different values."], "substrate": {"formula": "MoTe2", "space_group": "P6_3/mmc", "lattice_lengths_A": [3.546, 3.546, 14.239], "face": "(0001)", "cells_in_the_ending": 1, "outer_planes_before_relaxing": "Te, Mo at 1.8 Å", "on_the_relaxed_bare_face": "each element's outermost atom lies at a depth of 0.0 Å for Te and 1.8 Å for Mo", "hse06_gap_eV": 1.21, "r2scan_rvv10_gap_without_spin_orbit_coupling_eV": 0.9, "spin_orbit_coupling_included": true, "bare_ionisation_energy_eV": 5.14, "bare_electron_affinity_eV": 3.93}, "film": {"formula": "LaGa2", "space_group": "P6/mmm", "lattice_lengths_A": [4.283, 4.283, 4.457], "face": "(0001)", "cells_in_the_ending": 1, "outer_planes_before_relaxing": "La, Ga₂ at 2.2 Å", "on_the_relaxed_bare_face": "each element's outermost atom lies at a depth of 0.0 Å for La and 2.0 Å for Ga", "note": "The lattice lengths are the unstrained crystal's, and the bare levels the strained film's.", "bare_work_function_eV": 3.22}, "fit": "3 cells of LaGa₂(0001) on 4 of MoTe₂(0001), with [01-10] along [11-20], in 43.6 Å² and 75 atoms; the film is strained by −4.4% and −4.4% in the plane and +4.2% along its normal", "values": {"electron_barrier_eV": 0.53, "hole_barrier_eV": 0.67, "work_of_separation_J_per_m2": 1.39, "shortest_distance_across_A": 3.23, "interface_dipole_eV": -1.24}, "standard_errors": {}, "definitions": {"electron_barrier_eV": "The substrate's conduction edge less the Fermi level.", "hole_barrier_eV": "The Fermi level less the substrate's valence edge.", "work_of_separation_J_per_m2": "The energy to part the interface into two relaxed slabs, with the film still strained.", "shortest_distance_across_A": "The shortest distance between an atom of the substrate and one of the film.", "interface_dipole_eV": "How far joining raises the film's levels against the substrate's, from where a common vacuum level puts them."}, "search": ["the learned potential PET-MAD, with D3's dispersion, relaxed 32 placings of 2 pairs of endings, and has a work of separation of 1.51 J/m² for this one", "MoTe₂ ends, before relaxing and in one cell of its face, in Te, Mo at 1.8 Å", "LaGa₂ ends, before relaxing and in one cell of its face, in La, Ga₂ at 2.2 Å"], "other_endings": ["in the same DFT with LaGa₂ ending in Ga₂, La at 2.2 Å, which ranks 0.84 J/m² behind: electron barrier 0.37 eV, hole barrier 0.84 eV, dipole +0.23 eV and work of separation 0.55 J/m², with a bare work function of 4.53 eV for LaGa₂ and Ga–Te nearest across (its joined cell's furthest atom, of Ga, moved 0.47 Å)"], "bonding": "shortest distance across 3.23 Å (La–Te, the film's atom first); contacts within 1.17 times their covalent radii and 0.7 Å of both atoms' shortest: La–Te 13.8 per nm² at 3.23–3.41 Å", "structure": {"cell_A": [[7.092, 0.0, 0.0], [-3.546, 6.142, 0.0], [0.0, 0.0, 51.84]], "symbols": "Te Mo Te Te Mo Te Te Mo Te Te Mo Te Te Mo Te Te Mo Te Te Mo Te Te Mo Te Te Mo Te Te Mo Te Te Mo Te Te Mo Te Te Mo Te Te Mo Te Te Mo Te Te Mo Te Ga Ga La Ga Ga La Ga Ga La Ga Ga La Ga Ga La Ga Ga La Ga Ga La Ga Ga La Ga Ga La", "substrate_atoms": 48, "positions_from_the_learned_potential_A": [[1.77, 1.02, 6.56], [-0.01, 2.05, 8.35], [1.77, 1.02, 10.14], [0.0, 2.05, 13.62], [1.77, 1.02, 15.41], [0.0, 2.05, 17.21], [1.77, 1.02, 20.74], [0.0, 2.05, 22.53], [1.77, 1.02, 24.33], [0.0, 2.05, 27.64], [1.59, 1.23, 29.65], [0.0, 2.05, 31.76], [-0.0, 4.09, 6.56], [-1.78, 5.12, 8.35], [-0.01, 4.09, 10.14], [-1.77, 5.12, 13.62], [0.0, 4.09, 15.41], [-1.77, 5.12, 17.21], [0.0, 4.09, 20.74], [-1.77, 5.12, 22.53], [0.0, 4.09, 24.33], [-1.76, 5.19, 27.91], [-0.09, 3.83, 29.64], [-1.8, 5.23, 31.33], [5.31, 1.02, 6.56], [3.54, 2.05, 8.35], [5.31, 1.02, 10.14], [3.55, 2.05, 13.62], [5.32, 1.02, 15.41], [3.55, 2.05, 17.21], [5.32, 1.02, 20.74], [3.55, 2.05, 22.53], [5.32, 1.02, 24.33], [3.6, 2.01, 27.91], [5.59, 1.08, 29.65], [3.66, 2.02, 31.33], [3.54, 4.09, 6.56], [1.77, 5.12, 8.35], [3.54, 4.09, 10.14], [1.77, 5.12, 13.62], [3.55, 4.09, 15.41], [1.77, 5.12, 17.21], [3.55, 4.09, 20.74], [1.77, 5.12, 22.53], [3.55, 4.09, 24.33], [1.71, 5.1, 27.91], [3.55, 4.1, 29.61], [1.7, 5.04, 31.33], [-2.37, 6.14, 45.28], [-0.01, 2.05, 45.28], [2.36, 2.06, 43.17], [1.17, 0.01, 40.93], [-0.01, 2.06, 40.93], [2.36, 2.06, 38.64], [1.18, 0.0, 36.46], [-0.01, 2.05, 36.25], [2.3, 2.04, 34.19], [4.72, 2.05, 45.28], [3.54, 4.09, 45.28], [-1.18, 4.1, 43.17], [4.72, 2.06, 40.93], [3.54, 4.11, 40.93], [-1.18, 4.11, 38.65], [4.71, 2.05, 36.47], [3.54, 4.1, 36.17], [-1.15, 4.06, 34.2], [1.17, 4.09, 45.28], [-0.01, 6.14, 45.28], [5.91, 0.01, 43.17], [1.17, 4.11, 40.93], [3.54, 0.01, 40.93], [5.91, 0.01, 38.64], [1.18, 4.1, 36.45], [3.54, 0.01, 36.18], [5.92, 0.06, 34.2]], "relaxed_positions_A": [[1.77, 1.02, 6.56], [-0.01, 2.05, 8.35], [1.77, 1.02, 10.14], [0.0, 2.05, 13.62], [1.77, 1.02, 15.41], [0.0, 2.05, 17.21], [1.77, 1.02, 20.74], [0.0, 2.05, 22.53], [1.77, 1.02, 24.33], [0.0, 2.05, 27.58], [1.54, 1.22, 29.62], [-0.0, 2.05, 31.76], [-0.0, 4.09, 6.56], [-1.78, 5.12, 8.35], [-0.01, 4.09, 10.14], [-1.77, 5.12, 13.62], [0.0, 4.09, 15.41], [-1.77, 5.12, 17.21], [0.0, 4.09, 20.74], [-1.77, 5.12, 22.53], [0.0, 4.09, 24.33], [-1.73, 5.18, 27.89], [-0.05, 3.8, 29.62], [-1.77, 5.2, 31.3], [5.31, 1.02, 6.56], [3.54, 2.05, 8.35], [5.31, 1.02, 10.14], [3.55, 2.05, 13.62], [5.32, 1.02, 15.41], [3.55, 2.05, 17.21], [5.32, 1.02, 20.74], [3.55, 2.05, 22.53], [5.32, 1.02, 24.33], [3.58, 1.98, 27.9], [5.61, 1.12, 29.62], [3.62, 2.01, 31.3], [3.54, 4.09, 6.56], [1.77, 5.12, 8.35], [3.54, 4.09, 10.14], [1.77, 5.12, 13.62], [3.55, 4.09, 15.41], [1.77, 5.12, 17.21], [3.55, 4.09, 20.74], [1.77, 5.12, 22.53], [3.55, 4.09, 24.33], [1.69, 5.13, 27.89], [3.54, 4.1, 29.58], [1.7, 5.08, 31.3], [-2.37, 6.14, 45.4], [-0.01, 2.04, 45.4], [2.36, 2.05, 43.29], [1.17, 0.01, 41.04], [-0.01, 2.05, 41.04], [2.36, 2.05, 38.73], [1.18, -0.0, 36.59], [-0.0, 2.05, 36.32], [2.31, 2.02, 34.25], [4.72, 2.04, 45.4], [3.54, 4.09, 45.4], [-1.18, 4.1, 43.29], [4.72, 2.05, 41.04], [3.54, 4.1, 41.04], [-1.19, 4.1, 38.73], [4.72, 2.06, 36.58], [3.54, 4.1, 36.21], [-1.13, 4.08, 34.26], [1.18, 4.09, 45.4], [-0.01, 6.14, 45.4], [5.91, 0.0, 43.29], [1.17, 4.1, 41.04], [3.54, 0.01, 41.04], [5.9, 0.01, 38.73], [1.19, 4.11, 36.59], [3.54, 0.01, 36.26], [5.9, 0.06, 34.26]], "largest_force_eV_per_A": 0.038}, "run_times": ["structure search with the learned potential PET-MAD and D3 (75 atoms): 68 s on 16 vCPUs (AMD EPYC).", "r²SCAN+rVV10 potentials and edges of a bulk crystal in our DFT code (6 atoms): 4 s on 16 vCPUs (AMD EPYC).", "HSE06 band edges of a bulk crystal in our DFT code (6 atoms): 31 s on 16 vCPUs (Intel Xeon).", "r²SCAN+rVV10 relaxation of a slab in our DFT code, 5 runs (27 to 75 atoms): 72 to 692 s each on 16 vCPUs (Intel Xeon).", "r²SCAN+rVV10 single point of a slab in our DFT code, 5 runs (27 to 75 atoms): 29 to 633 s each on 16 vCPUs (Intel Xeon)."]}